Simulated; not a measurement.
{"formula": "CaZrGeO5", "space_group": "C2/c", "property": "phonon spectrum", "method": {"name": "harmonic phonons by finite displacements in r²SCAN", "program": "Our DFT code for the forces and phonopy 4.13 for the interpolation, with our own scripts for the force constants and sums", "known_error": "In our tests of r²SCAN, 11 of 136 crystals with a measured structure had an imaginary mode, and in 7 crystals whose lowest mode was at 20i to 73i cm⁻¹, VASP's lay within 9 cm⁻¹ of it."}, "notes": ["The force constants are from frozen waves at 6 distinct wavevectors, on a superlattice that is at least 11 Å across.", "The LO–TO splitting is from Born charges and ε∞ found by perturbation theory in our DFT code with r²SCAN.", "The zone's boundary is listed only where a wave doubles the cell.", "The dispersion's lines are in the reciprocal axes of the conventional cell, and run from Γ up to the wave that doubles the primitive cell. A point with * is interpolated, which is least sure for the lowest branches, and can make a real mode imaginary. At ζ = 0 the longitudinal modes have their shift for that direction.", "A negative frequency is an imaginary one.", "Wavevectors q are in the reciprocal axes of the conventional cell. After ≡ comes the shortest equivalent one.", "The remaining notes are on the crystal's structure and ground state.", "The gap in r²SCAN is typically 20 to 30% too narrow, by our tests."], "caution": "Some of these results are doubtful; see the notes after them.", "structure": {"cell": {"a": 6.84, "b": 9.148, "c": 7.455, "beta": 113.18}, "sites": [["Ca", "4e", 0, 0.3305, 0.25], ["Zr", "4a", 0, 0, 0], ["Ge", "4e", 0, 0.6784, 0.25], ["O", "4e", 0, 0.0854, 0.25], ["O", "8f", 0.113, 0.2111, 0.6231], ["O", "8f", 0.1778, 0.4425, 0.9181]], "relaxed_in": "r²SCAN", "starting_structure": "a guess, made by putting other elements into a known structure and scaling its cell"}, "values": {"has_imaginary_modes": true, "most_imaginary_frequency_cm-1": -55, "most_imaginary_at": "q = (1, 0, 0) ≡ (0, 1, 0)", "highest_frequency_cm-1": 865, "optical_frequencies_at_gamma_cm-1": [-34, 43, 103, 111, 112, 136, 138, 152, 179, 190, 194, 212, 215, 233, 234, 240, 253, 261, 262, 268, 271, 302, 319, 325, 345, 369, 389, 400, 413, 426, 432, 436, 464, 495, 503, 508, 687, 689, 714, 720, 738, 742, 812, 835, 857], "frequencies_at_zone_boundary_cm-1": {"q = (1, 0, 0) ≡ (0, 1, 0)": [-55, -28, 75, 97, 120, 127, 129, 134, 153, 161, 179, 193, 198, 198, 200, 204, 207, 230, 232, 251, 252, 252, 266, 301, 304, 311, 330, 343, 396, 398, 403, 411, 419, 449, 454, 465, 504, 513, 521, 680, 713, 729, 736, 747, 804, 815, 841, 850], "q = (1/2, 1/2, 0)": [-48, 45, 64, 74, 107, 124, 138, 141, 148, 165, 169, 171, 174, 187, 190, 208, 219, 230, 232, 237, 238, 279, 289, 293, 306, 320, 338, 344, 375, 395, 408, 414, 422, 442, 453, 479, 503, 503, 532, 693, 702, 729, 732, 736, 795, 820, 831, 865], "q = (1, 0, 1/2) ≡ (0, 1, 1/2)": [25, 25, 104, 104, 125, 125, 151, 151, 161, 161, 164, 164, 176, 176, 217, 217, 230, 230, 244, 244, 253, 253, 284, 284, 312, 312, 349, 349, 390, 390, 410, 410, 419, 419, 446, 446, 504, 504, 641, 641, 724, 724, 738, 738, 807, 807, 847, 847], "q = (1/2, 1/2, 1/2)": [26, 34, 79, 100, 106, 112, 130, 142, 154, 160, 162, 169, 186, 195, 195, 220, 220, 224, 237, 261, 268, 270, 286, 294, 300, 315, 337, 339, 373, 386, 405, 413, 424, 432, 448, 452, 500, 516, 639, 664, 706, 718, 739, 747, 786, 808, 842, 864], "q = (0, 0, 1/2)": [40, 40, 66, 66, 97, 97, 120, 120, 143, 143, 176, 176, 194, 194, 206, 206, 228, 228, 253, 253, 279, 279, 285, 285, 303, 303, 349, 349, 377, 377, 409, 409, 417, 417, 451, 451, 501, 501, 668, 668, 699, 699, 735, 735, 817, 817, 853, 853]}, "dispersion_cm-1": {"(ζ, 0, 0)": {"ζ = 0": [-34, 0, 0, 0, 43, 103, 111, 112, 136, 138, 152, 187, 190, 212, 213, 215, 233, 234, 240, 257, 261, 262, 271, 302, 319, 325, 345, 365, 371, 389, 400, 413, 426, 432, 464, 486, 495, 505, 508, 687, 714, 720, 721, 742, 812, 830, 835, 857], "ζ = 1/2*": [-26, 17, 64, 90, 102, 131, 138, 139, 155, 159, 169, 171, 185, 187, 187, 194, 209, 232, 237, 238, 261, 277, 280, 292, 305, 327, 331, 349, 386, 389, 398, 412, 426, 434, 451, 474, 502, 518, 521, 691, 712, 726, 728, 740, 797, 815, 838, 860], "ζ = 1": [-55, -28, 75, 97, 120, 127, 129, 134, 153, 161, 179, 193, 198, 198, 200, 204, 207, 230, 232, 251, 252, 252, 266, 301, 304, 311, 330, 343, 396, 398, 403, 411, 419, 449, 454, 465, 504, 513, 521, 680, 713, 729, 736, 747, 804, 815, 841, 850]}, "(0, ζ, 0)": {"ζ = 0": [-34, 0, 0, 0, 43, 103, 111, 113, 136, 138, 152, 179, 190, 194, 212, 217, 233, 240, 252, 253, 262, 268, 268, 271, 311, 319, 325, 369, 378, 400, 413, 426, 432, 436, 459, 464, 503, 508, 532, 687, 689, 720, 738, 742, 807, 833, 835, 857], "ζ = 1/2*": [-51, -16, 50, 74, 111, 127, 127, 139, 139, 152, 154, 174, 188, 190, 192, 204, 208, 230, 242, 251, 264, 267, 279, 286, 309, 319, 328, 366, 376, 399, 403, 414, 420, 444, 469, 470, 503, 504, 530, 680, 702, 724, 738, 742, 804, 824, 847, 850], "ζ = 1": [-55, -28, 75, 97, 120, 127, 129, 134, 153, 161, 179, 193, 198, 198, 200, 204, 207, 230, 232, 251, 252, 252, 266, 301, 304, 311, 330, 343, 396, 398, 403, 411, 419, 449, 454, 465, 504, 513, 521, 680, 713, 729, 736, 747, 804, 815, 841, 850]}, "(0, 0, ζ)": {"ζ = 0": [-34, 0, 0, 0, 72, 103, 112, 112, 136, 138, 165, 180, 190, 203, 212, 215, 234, 237, 240, 261, 262, 262, 271, 302, 303, 319, 325, 345, 389, 397, 400, 413, 426, 432, 437, 464, 495, 508, 641, 687, 690, 714, 720, 742, 812, 833, 835, 857], "ζ = 1/4*": [-20, 37, 44, 65, 81, 98, 104, 122, 139, 144, 171, 176, 185, 205, 207, 212, 230, 238, 247, 255, 258, 276, 278, 297, 303, 314, 333, 348, 384, 390, 404, 412, 420, 426, 443, 460, 496, 506, 650, 683, 693, 706, 728, 740, 814, 824, 845, 856], "ζ = 1/2": [40, 40, 66, 66, 97, 97, 120, 120, 143, 143, 176, 176, 194, 194, 206, 206, 228, 228, 253, 253, 279, 279, 285, 285, 303, 303, 349, 349, 377, 377, 409, 409, 417, 417, 451, 451, 501, 501, 668, 668, 699, 699, 735, 735, 817, 817, 853, 853]}}, "density_of_states": {"bin_width_cm-1": 50, "percent_of_modes": [3, 4, 10, 12, 10, 10, 7, 5, 9, 4, 4, 1, 1, 2, 8, 1, 5, 2], "percent_imaginary": 1.8}, "mean_frequency_cm-1": null, "zero_point_energy_meV_per_atom": null, "vibrational_entropy_J_per_K_mol_atoms": null, "isochoric_heat_capacity_J_per_K_mol_atoms": null}, "ground_state": {"method": "r²SCAN", "program": "our DFT code", "energy_above_hull_meV_per_atom": 13, "magnetic_order": "none"}, "notes_on_the_results": {"notes": ["There are imaginary modes at 3 of the 6 wavevectors that were calculated. The lowest calculated mode is 55i cm⁻¹ at the zone-boundary point q = (1, 0, 0) ≡ (0, 1, 0). It has 70% of its kinetic energy on Ca, 18% on O and 11% on Zr. Ca moves furthest. So the crystal would distort at 0 K, unless zero-point motion prevents it. Heat can make such a structure stable, which harmonic phonons can't show.", "The optical frequencies at Γ are without the shift of the longitudinal modes, which takes none above the highest.", "The sums over the modes don't count as values, since they need every mode to be real. With every imaginary mode, which is 1.8% of all, taken as a real one of the same size, the sums over the zone give a mean frequency of 361 cm⁻¹, a zero-point energy of 67.2 meV per atom, and at 298 K an entropy of 21.1 and a heat capacity of 18.9 J/(K·mol of atoms). The lowest gap in the spectrum runs from 484 to 490 cm⁻¹."]}, "run_times": {"this_property": ["Our DFT code, r²SCAN single point, 31 runs (16 atoms, 4×4×4 k-mesh): 15 to 38 s each on 4 vCPUs, summing to 12 min.", "Our DFT code, r²SCAN single point, 92 runs (32 atoms, 32 k-points): 10 to 28 s each on 16 vCPUs, summing to 28 min.", "Our DFT code, r²SCAN DFPT permittivity and Born charges with their ground state (16 atoms, 45 k-points, further k-points of its own for the field's response): 15 s on 16 vCPUs (Intel Xeon).", "phonopy, phonon spectrum and thermal properties from given force constants (16 atoms): 4 s on 4 vCPUs (AMD EPYC).", "phonopy, phonon density of states from given force constants (16 atoms): 2 s on 4 vCPUs (AMD EPYC).", "phonopy, phonon dispersion from given force constants (16 atoms): 1 s on 4 vCPUs (AMD EPYC).", "Together these used 8.5 vCPU-hours."]}}